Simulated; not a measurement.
{"formula": "CuTc2O8", "space_group": "P-1", "property": "magnetic ground state among collinear orders", "method": {"name": "r²SCAN+rVV10", "program": "dft", "known_error": "On insulators without a U in our tests, it told rightly whether a magnet has a net moment or is an antiferromagnet in 124 of 135, missed measured ordered moments by 0.4 μB on average, and gave an order to 9 of 22 that really have none. Its competing phases and elements may have used any of our builds. Put on one zero, their energies agreed within 0.13 meV per atom in nine of ten, but about one magnetic run in fifty ended in another state."}, "notes": ["The moments are spins alone, and a site's is that within a sphere whose radius is about 0.4 of its atom's shortest bond.", "A label such as O1 counts that element's sites, in the structure's order.", "Without a U, the gap in r²SCAN+rVV10 of a compound with moments on an open d shell can be several times too narrow."], "caution": "Some of these results are doubtful; see the notes after them.", "structure": {"cell": {"a": 5.477, "b": 5.625, "c": 5.697, "alpha": 92.9, "beta": 90.32, "gamma": 117.38}, "sites": [["Cu", "1a", 0, 0, 0], ["Tc", "2i", 0.3426, 0.7032, 0.7143], ["O", "2i", 0.16, 0.8858, 0.7496], ["O", "2i", 0.2088, 0.4306, 0.8786], ["O", "2i", 0.317, 0.086, 0.2005], ["O", "2i", 0.322, 0.6096, 0.4253]], "relaxed_in": "r²SCAN+rVV10", "starting_structure": "a guess, made by putting other elements into another crystal's structure, and relaxing or resizing it with learned potentials"}, "values": {"magnetic_order": "antiferromagnetic", "kind_of_order_is_decided_in_this_method": true, "net_moment_μB_per_formula_unit": 0.0, "site_moments_μB": {"Cu": [0.68, -0.68], "O1": [0.05, -0.05], "O3": [0.04, -0.04]}, "list_of_orders": [{"order": "the ground state's order (spins opposed in all of the Cu–Cu pairs at 5.48 Å, all at 5.63 Å and all at 5.68 Å)", "energy_meV_per_magnetic_atom": -6.3}, {"order": "spins opposed in all of the Cu–Cu pairs at 5.48 Å, all at 5.63 Å and none at 5.68 Å", "energy_meV_per_magnetic_atom": -6.2}, {"order": "spins opposed in all of the Cu–Cu pairs at 5.48 Å, none at 5.63 Å and all at 5.68 Å", "energy_meV_per_magnetic_atom": -6.0}, {"order": "spins opposed in all of the Cu–Cu pairs at 5.48 Å, none at 5.63 Å and none at 5.68 Å", "energy_meV_per_magnetic_atom": -5.9}, {"order": "parallel spins", "energy_meV_per_magnetic_atom": 0}]}, "ground_state": {"method": "r²SCAN+rVV10", "program": "dft", "energy_above_hull_meV_per_atom": 0}, "notes_on_the_results": {"notes": ["By their coarse meshes of k-points, the list's energies can be several meV off.", "Spins are opposed in all of the Cu–Cu pairs at 5.48 Å and in all at 5.63 Å. The spins form alternating (1 −1 1) layers, 3.7 Å apart.", "This is the lowest state found from 13 collinear starts. The list's distances and energies, per Cu, are from rougher runs with fewer k-points, on the structure relaxed from parallel spins. With the two compared states relaxed and with the full k-points, this state lies 6.9 meV per Cu below parallel spins. The list leaves out further states, from −0.2 up."]}}